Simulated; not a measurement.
{"series": "Pairs of Al on a site of C with a defect between the sites in diamond, at the charge -2", "what_changes": "the partner", "about": "These values are gathered from the members' own records, and the series may have further members that aren't given here. A pair of members is compared in the methods that have both. The methods disagree on it if two put it in opposite orders, each by more than any stated margin, and it's otherwise too close to tell if one is within that margin. Signs are counted likewise. A percentage is null where the mean size is within the margin. Agreement between methods doesn't show that they're right.", "quantities": [{"quantity": "the relaxation volume with the Fermi level tied to the valence band's edge, in Å³", "methods_and_checks": ["Plane-wave PAW DFT, from supercells' stresses, with each method on its own lattice. Against measurements, and as a share of their mean size, HSE06 missed the volumes of 12 dopants in Si, Ge, GaAs and diamond by 20% on average, the pressure shifts of 16 levels in Si, Ge, GaAs and InP by 19%, and the traceless dipoles of 6 defects in Si and diamond by 26%, with every clear sign right. Most of those levels' shifts are largely the band's own. No other host was checked, and so no oxide or nitride."], "members": [{"member": "an interstitial C", "HSE06": 20.4, "DD-r²SCAN": 20.6, "r²SCAN": 21.0}, {"member": "an interstitial H", "note": "In the search this pair lay above its separated parts at every Fermi level, so it isn't bound, and would last only while they can't move.", "HSE06": 15.6, "DD-r²SCAN": 15.7, "r²SCAN": 16.0}], "agreement": {"margin": 0.7, "all methods": {"on_each_member's_sign": {"agree": 2, "disagree": 0}, "on_each_pair's_order": {"agree": 1, "disagree": 0}}, "DD-r²SCAN against HSE06": {"on_each_member's_sign": {"agree": 2, "disagree": 0}, "on_each_pair's_order": {"agree": 1, "disagree": 0}, "mean_difference": 0.15, "mean_absolute_difference_as_percent_of_the_mean_size": 0.8, "mean_absolute_difference_in_changes_between_members_as_percent_of_their_mean_size": 2.1}, "r²SCAN against HSE06": {"on_each_member's_sign": {"agree": 2, "disagree": 0}, "on_each_pair's_order": {"agree": 1, "disagree": 0}, "mean_difference": 0.5, "mean_absolute_difference_as_percent_of_the_mean_size": 2.8, "mean_absolute_difference_in_changes_between_members_as_percent_of_their_mean_size": 4.2}}}]}